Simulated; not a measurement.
{"material": "Pnma Sr₂Si(100) on C2/c Ta₂O₅(111)", "family": "junctions of semiconductors and insulators", "design": {"substrate": "Ta2O5", "film": "Sr2Si", "fit": 1}, "method": "One abrupt interface between two stoichiometric slabs in vacuum, at 0 K, with the film strained to the substrate. Indices are on the axes of each space group's standard setting. Each crystal was relaxed beforehand in r²SCAN+rVV10 in VASP. The learned potential PET-MAD ranked its faces and endings, and with D3 chose the arrangement, and but for magnetic metals and some other magnets set the film's thinning and inner displacements and each slab's far face, which DFT holds as they are. r²SCAN+rVV10 in our DFT code (PAW, 480 eV, dipole correction) relaxed up to 6 Å on each side of the interface, and the same atoms of each slab alone, for up to three pairs of endings. The values are those of the pair with the highest work of separation less the cost of its two cuts, which is the potential's less what the bare slabs gain in DFT. Band edges are those of the unstrained bulk crystals in HSE06, plus any spin–orbit shift from r²SCAN in VASP, lined up by the atoms' potentials in each slab's middle, and followed to the interface along any field there.", "check_against_measurements": {"summary": "The valence offsets were compared with published measurements on 103 pairs, whatever face was measured, and the conduction offsets on 40, many of them derived from measured gaps. They were 0.91 and 0.93 eV off (root mean square). Half of the valence offsets were within 0.38 eV, but 19 missed by over 1 eV, and the worst by 3.9 eV. Sorted afterwards, those with a face that is said to be made neutral by a partly filled plane, or with a warning of a field, did no better than predicting no change, and those with a gap of over 6 eV were about 1.2 eV off. The work and the dipole are unchecked. About a fifth of the library was added after this comparison: most of its magnets, ordered alloys and semimetals, every crystal of over 24 atoms, and those with Pr, Nd or a noble gas.", "properties": {"valence offset": {"bar": "missed, with a mean error in a change of 0.92 eV, against a bar of 0.35 and 1.76 for predicting no change", "least_change_taken_as_resolved": "0.95 eV"}, "conduction offset": {"bar": "missed, with a mean error in a change of 0.70 eV, against a bar of 0.35 and 1.42 for predicting no change", "least_change_taken_as_resolved": "0.95 eV"}}}, "known_limit": "Our DFT code often warns that a k-mesh, which is shifted off Γ, lacks the crystal's symmetry. For 107 bulk crystals with that warning, the HSE06 gaps were within 0.1 eV of VASP's. Its effect on the slabs is untested.", "warnings": ["This is the B form of Ta₂O₅, which is made under pressure, and not the form of usual films.", "Nothing tests how far the two crystals would react in time, or whether this interface could be grown. Other faces, endings or oxygen contents can give very different values."], "caution": "Some of these results are doubtful; see the notes after them.", "substrate": {"formula": "Ta2O5", "space_group": "C2/c", "lattice_lengths_A": [12.798, 4.838, 5.511], "face": "(111)", "cells_in_the_ending": 1, "outer_planes_before_relaxing": "O₂, Ta₂O₂ at 0.8 Å, O₂ at 1.3 Å, Ta₂O₂ at 1.9 Å", "on_the_relaxed_bare_face": "each element's outermost atom lies at a depth of 0.0 Å for O and 0.8 Å for Ta", "hse06_gap_eV": 4.69, "r2scan_rvv10_gap_without_spin_orbit_coupling_eV": 3.68, "spin_orbit_coupling_included": true, "bare_ionisation_energy_eV": 8.28, "bare_electron_affinity_eV": 3.59}, "film": {"formula": "Sr2Si", "space_group": "Pnma", "lattice_lengths_A": [8.091, 5.12, 9.56], "face": "(100)", "cells_in_the_ending": 1, "outer_planes_before_relaxing": "Sr, Sr at 1.1 Å, Si₂ at 1.9 Å, Sr at 2.7 Å", "on_the_relaxed_bare_face": "each element's outermost atom lies at a depth of 0.0 Å for Sr and 1.3 Å for Si", "note": "The lattice lengths are the unstrained crystal's, and the bare levels the strained film's.", "hse06_gap_eV": 0.79, "r2scan_rvv10_gap_without_spin_orbit_coupling_eV": 0.59, "spin_orbit_coupling_included": true, "bare_ionisation_energy_eV": 2.55, "bare_electron_affinity_eV": 1.76}, "fit": "2 cells of Sr₂Si(100) on 2 of Ta₂O₅(111), with [001] along [11-2], in 100.2 Å² and 240 atoms; the film is strained by +4.8% and −2.4% in the plane and −0.8% along its normal", "values": {"valence_offset_eV": 4.0, "conduction_offset_eV": 0.11, "work_of_separation_J_per_m2": 1.63, "shortest_distance_across_A": 2.36, "interface_dipole_eV": -1.73, "alignment": "between types I and II, as the two conduction edges are nearly level"}, "standard_errors": {}, "definitions": {"valence_offset_eV": "The film's valence edge less the substrate's.", "conduction_offset_eV": "The film's conduction edge less the substrate's.", "work_of_separation_J_per_m2": "The energy to part the interface into two relaxed slabs, with the film still strained.", "shortest_distance_across_A": "The shortest distance between an atom of the substrate and one of the film.", "interface_dipole_eV": "How far joining raises the film's levels against the substrate's, from where a common vacuum level puts them."}, "search": ["the learned potential PET-MAD, with D3's dispersion, relaxed 32 placings, and has a work of separation of 1.95 J/m² for this one", "Ta₂O₅ ends, before relaxing and in one cell of its face, in O₂, Ta₂O₂ at 0.8 Å, O₂ at 1.3 Å, Ta₂O₂ at 1.9 Å", "Sr₂Si ends, before relaxing and in one cell of its face, in Sr, Sr at 1.1 Å, Si₂ at 1.9 Å, Sr at 2.7 Å"], "other_endings": [], "bonding": "shortest distance across 2.36 Å (Sr–O, the film's atom first); contacts within 1.17 times their covalent radii and 0.7 Å of both atoms' shortest: Sr–O 21.0 per nm² at 2.36–3.03 Å, Si–Ta 2.0 per nm² at 2.46–2.56 Å, Sr–Ta 1.0 per nm² at 3.14 Å", "structure": {"cell_A": [[6.407, 7.32, 0.0], [-7.275, 7.32, 0.0], [0.0, 0.0, 57.6]], "symbols": "O O O Ta O Ta O O Ta O Ta O O O O O O Ta O Ta O O Ta O Ta O O O O O O Ta O Ta O O Ta O Ta O O O O O O Ta O Ta O O Ta O Ta O O O O O O Ta O Ta O O Ta O Ta O O O O O O Ta O Ta O O Ta O Ta O O O O O O Ta O Ta O O Ta O Ta O O O O O O Ta O Ta O O Ta O Ta O O O O O O Ta O Ta O O Ta O Ta O O O O O O Ta O Ta O O Ta O Ta O O O O O O Ta O Ta O O Ta O Ta O O O O O O Ta O Ta O O Ta O Ta O O O Sr Sr Si Si Sr Sr Sr Sr Si Si Sr Sr Sr Sr Si Si Sr Sr Sr Sr Si Si Sr Sr Sr Sr Si Si Sr Sr Sr Sr Si Si Sr Sr Sr Sr Si Si Sr Sr Sr Sr Si Si Sr Sr Sr Sr Si Si Sr Sr Sr Sr Si Si Sr Sr Sr Sr Si Si Sr Sr Sr Sr Si Si Sr Sr", "substrate_atoms": 168, "positions_from_the_learned_potential_A": [[-0.03, 6.26, 7.18], [2.84, 6.93, 7.32], [1.91, 4.12, 7.8], [0.03, 4.46, 7.99], [-2.37, 11.7, 7.96], [0.15, 0.58, 8.13], [-0.52, 9.68, 7.61], [-3.64, 9.35, 8.63], [-3.85, 11.14, 8.97], [-1.76, 7.42, 9.08], [-3.73, 7.42, 8.96], [-5.74, 7.96, 9.36], [0.15, 4.94, 9.7], [2.74, 5.66, 9.88], [1.96, 3.2, 10.53], [-2.76, 11.17, 10.67], [-3.71, 8.28, 11.14], [-5.67, 8.81, 11.4], [-0.76, 8.87, 11.37], [1.42, 5.09, 11.38], [1.0, 6.84, 11.73], [4.97, 6.3, 11.95], [-2.18, 8.07, 12.37], [-0.04, 4.29, 12.34], [-2.37, 11.7, 12.38], [2.85, 4.94, 12.69], [-5.38, 9.36, 13.1], [-2.81, 9.95, 13.23], [-3.6, 7.5, 13.86], [-1.03, 8.08, 13.99], [-2.42, 12.51, 14.41], [2.82, 5.73, 14.67], [0.91, 5.82, 14.69], [-4.22, 9.36, 14.7], [2.72, 3.8, 15.13], [-0.15, 3.23, 15.27], [-0.91, 12.31, 15.69], [-5.61, 8.53, 15.71], [-0.68, 8.62, 15.72], [-2.71, 9.16, 15.99], [3.17, 6.27, 16.4], [5.74, 6.85, 16.53], [-2.32, 11.72, 17.16], [0.68, 4.99, 17.29], [-0.71, 9.41, 17.71], [-2.74, 9.95, 17.97], [-4.65, 10.05, 17.99], [4.33, 6.26, 18.0], [-2.84, 8.03, 18.43], [-5.71, 7.45, 18.57], [1.23, 1.89, 18.99], [2.94, 5.43, 19.01], [1.03, 5.53, 19.02], [-1.43, 13.39, 19.29], [-2.4, 10.49, 19.7], [0.61, 3.76, 19.83], [-0.61, 8.62, 20.46], [-4.88, 9.21, 20.59], [1.0, 6.32, 21.01], [5.84, 6.89, 21.23], [3.93, 6.95, 21.24], [-1.2, 10.49, 21.23], [-1.63, 12.21, 21.98], [2.98, 4.42, 22.07], [2.47, 6.24, 22.22], [-2.65, 9.89, 22.52], [-4.66, 9.67, 22.33], [0.7, 2.95, 22.59], [-0.7, 7.5, 22.92], [-4.94, 7.97, 23.14], [1.04, 5.5, 23.69], [3.78, 6.16, 23.83], [2.7, 3.24, 24.22], [0.57, 3.76, 24.58], [-1.23, 11.3, 24.63], [-6.43, 7.3, 24.65], [0.67, 1.8, 25.11], [-2.59, 8.76, 25.63], [-2.96, 11.65, 23.85], [-1.39, 14.04, 25.86], [3.71, 6.71, 26.08], [1.82, 6.94, 25.82], [1.12, 4.19, 26.25], [3.98, 4.71, 25.78], [-0.46, 13.58, 7.18], [-4.0, 6.93, 7.32], [1.47, 11.44, 7.8], [-0.4, 11.78, 7.99], [-1.94, 4.38, 7.96], [-0.29, 7.9, 8.13], [-0.09, 2.36, 7.61], [3.2, 9.35, 8.63], [-3.42, 3.82, 8.97], [5.08, 7.42, 9.08], [3.11, 7.42, 8.96], [1.11, 7.96, 9.36], [-0.29, 12.26, 9.7], [-4.1, 5.66, 9.88], [1.52, 10.52, 10.53], [-2.33, 3.85, 10.67], [3.13, 8.28, 11.14], [1.17, 8.81, 11.4], [-0.33, 1.55, 11.37], [0.98, 12.41, 11.38], [-5.84, 6.84, 11.73], [-1.87, 6.3, 11.95], [4.66, 8.07, 12.37], [-0.47, 11.61, 12.34], [-1.94, 4.38, 12.38], [-3.99, 4.94, 12.69], [1.46, 9.36, 13.1], [-2.38, 2.63, 13.23], [3.25, 7.5, 13.86], [-0.59, 0.76, 13.99], [-1.99, 5.19, 14.41], [-4.02, 5.73, 14.67], [0.48, 13.15, 14.69], [2.62, 9.36, 14.7], [2.29, 11.12, 15.13], [-0.58, 10.55, 15.27], [-0.48, 4.99, 15.69], [1.23, 8.53, 15.71], [-0.25, 1.3, 15.72], [4.13, 9.16, 15.99], [-3.67, 6.27, 16.4], [-1.1, 6.85, 16.53], [-1.89, 4.4, 17.16], [0.25, 12.31, 17.29], [-0.28, 2.09, 17.71], [-2.31, 2.63, 17.97], [2.19, 10.05, 17.99], [-2.51, 6.26, 18.0], [4.0, 8.03, 18.43], [1.13, 7.45, 18.57], [0.8, 9.21, 18.99], [-3.9, 5.43, 19.01], [0.59, 12.85, 19.02], [-1.0, 6.07, 19.29], [-1.96, 3.17, 19.7], [0.17, 11.08, 19.83], [-0.17, 1.3, 20.46], [1.96, 9.21, 20.59], [-5.84, 6.32, 21.01], [-1.09, 6.85, 21.19], [-2.97, 7.03, 21.2], [-0.81, 3.22, 21.23], [-1.13, 4.96, 21.78], [-3.95, 4.36, 21.79], [-4.31, 6.11, 22.23], [-2.1, 2.3, 22.3], [2.42, 9.77, 22.27], [0.36, 10.27, 22.6], [6.19, 7.34, 23.03], [1.97, 7.98, 23.12], [0.81, 12.86, 23.8], [-3.01, 6.25, 23.68], [2.54, 10.54, 24.22], [0.66, 10.99, 24.52], [-1.25, 3.78, 25.11], [0.45, 7.35, 24.46], [0.36, 9.12, 25.14], [3.75, 8.75, 26.09], [-2.88, 3.42, 26.12], [-0.89, 6.68, 25.59], [-2.9, 6.99, 25.37], [-4.84, 7.14, 25.81], [1.22, 11.25, 26.39], [-2.86, 5.43, 26.53], [0.75, 3.28, 50.42], [3.42, 6.23, 49.87], [-3.49, 10.13, 49.13], [5.11, 8.55, 48.78], [-5.67, 7.79, 48.1], [-1.62, 12.13, 47.08], [1.51, 4.22, 46.78], [-1.01, 1.21, 45.61], [-5.28, 7.95, 44.89], [3.38, 6.13, 44.87], [-3.26, 10.33, 44.11], [-0.74, 13.33, 43.02], [0.62, 3.02, 42.72], [3.15, 6.02, 41.64], [-3.5, 10.23, 40.88], [5.16, 8.4, 40.85], [-5.51, 7.85, 40.09], [-1.63, 12.17, 39.01], [1.52, 4.19, 38.71], [-1.01, 1.18, 37.63], [-5.28, 7.95, 36.86], [3.38, 6.13, 36.84], [-3.26, 10.33, 36.08], [-0.74, 13.33, 34.99], [0.62, 3.02, 34.69], [3.15, 6.02, 33.61], [-3.5, 10.23, 32.85], [5.16, 8.4, 32.82], [-5.46, 7.88, 32.09], [-1.58, 12.83, 31.01], [2.01, 4.0, 30.52], [-0.55, 1.2, 27.9], [-4.95, 8.5, 29.27], [3.62, 6.27, 28.55], [-4.46, 9.82, 26.61], [-1.37, 11.69, 27.11], [-2.89, 6.94, 50.42], [-0.22, 9.89, 49.87], [0.14, 6.47, 49.13], [1.47, 12.21, 48.78], [-2.04, 4.13, 48.1], [2.02, 8.47, 47.08], [-2.13, 7.88, 46.78], [-4.65, 4.87, 45.61], [-1.64, 4.29, 44.89], [-0.26, 9.79, 44.87], [0.37, 6.67, 44.11], [2.9, 9.67, 43.02], [-3.01, 6.68, 42.72], [-0.49, 9.68, 41.64], [0.14, 6.57, 40.88], [1.53, 12.06, 40.85], [-1.87, 4.19, 40.09], [2.01, 8.51, 39.01], [-2.12, 7.85, 38.71], [-4.65, 4.84, 37.63], [-1.64, 4.29, 36.86], [-0.26, 9.79, 36.84], [0.37, 6.67, 36.08], [2.9, 9.67, 34.99], [-3.01, 6.68, 34.69], [-0.49, 9.68, 33.61], [0.14, 6.57, 32.85], [1.53, 12.06, 32.82], [-1.96, 4.23, 31.67], [2.61, 8.32, 30.91], [-1.98, 8.58, 30.57], [-4.53, 5.67, 28.29], [-2.59, 3.29, 28.69], [0.92, 11.0, 30.76], [-0.47, 5.36, 27.54], [1.4, 8.81, 27.48]], "relaxed_positions_A": [[-0.03, 6.26, 7.18], [2.84, 6.93, 7.32], [1.91, 4.12, 7.8], [0.03, 4.46, 7.99], [-2.37, 11.7, 7.96], [0.15, 0.58, 8.13], [-0.52, 9.68, 7.61], [-3.64, 9.35, 8.63], [-3.85, 11.14, 8.97], [-1.76, 7.42, 9.08], [-3.73, 7.42, 8.96], [-5.74, 7.96, 9.36], [0.15, 4.94, 9.7], [2.74, 5.66, 9.88], [1.96, 3.2, 10.53], [-2.76, 11.17, 10.67], [-3.71, 8.28, 11.14], [-5.67, 8.81, 11.4], [-0.76, 8.87, 11.37], [1.42, 5.09, 11.38], [1.0, 6.84, 11.73], [4.97, 6.3, 11.95], [-2.18, 8.07, 12.37], [-0.04, 4.29, 12.34], [-2.37, 11.7, 12.38], [2.85, 4.94, 12.69], [-5.38, 9.36, 13.1], [-2.81, 9.95, 13.23], [-3.6, 7.5, 13.86], [-1.03, 8.08, 13.99], [-2.42, 12.51, 14.41], [2.82, 5.73, 14.67], [0.91, 5.82, 14.69], [-4.22, 9.36, 14.7], [2.72, 3.8, 15.13], [-0.15, 3.23, 15.27], [-0.91, 12.31, 15.69], [-5.61, 8.53, 15.71], [-0.68, 8.62, 15.72], [-2.71, 9.16, 15.99], [3.17, 6.27, 16.4], [5.74, 6.85, 16.53], [-2.32, 11.72, 17.16], [0.68, 4.99, 17.29], [-0.71, 9.41, 17.71], [-2.74, 9.95, 17.97], [-4.65, 10.05, 17.99], [4.33, 6.26, 18.0], [-2.84, 8.03, 18.43], [-5.71, 7.45, 18.57], [1.23, 1.89, 18.99], [2.94, 5.43, 19.01], [1.03, 5.53, 19.02], [-1.43, 13.39, 19.29], [-2.4, 10.49, 19.7], [0.61, 3.76, 19.83], [-0.61, 8.62, 20.46], [-4.88, 9.21, 20.59], [1.0, 6.32, 21.01], [5.82, 6.85, 21.25], [3.91, 6.94, 21.25], [-1.19, 10.46, 21.3], [-1.6, 12.23, 21.91], [2.97, 4.42, 22.12], [2.46, 6.27, 22.25], [-2.65, 9.87, 22.54], [-4.66, 9.68, 22.34], [0.69, 2.97, 22.59], [-0.7, 7.48, 22.95], [-5.07, 7.99, 23.14], [1.01, 5.52, 23.72], [3.75, 6.13, 23.86], [2.69, 3.18, 24.26], [0.47, 3.8, 24.57], [-1.28, 11.27, 24.67], [-6.53, 7.33, 24.68], [0.55, 1.84, 25.08], [-2.61, 8.78, 26.1], [-3.02, 11.63, 23.93], [-1.5, 14.12, 25.88], [3.7, 6.6, 26.23], [1.83, 6.95, 25.83], [1.06, 4.22, 26.24], [3.92, 4.65, 25.85], [-0.46, 13.58, 7.18], [-4.0, 6.93, 7.32], [1.47, 11.44, 7.8], [-0.4, 11.78, 7.99], [-1.94, 4.38, 7.96], [-0.29, 7.9, 8.13], [-0.09, 2.36, 7.61], [3.2, 9.35, 8.63], [-3.42, 3.82, 8.97], [5.08, 7.42, 9.08], [3.11, 7.42, 8.96], [1.11, 7.96, 9.36], [-0.29, 12.26, 9.7], [-4.1, 5.66, 9.88], [1.52, 10.52, 10.53], [-2.33, 3.85, 10.67], [3.13, 8.28, 11.14], [1.17, 8.81, 11.4], [-0.33, 1.55, 11.37], [0.98, 12.41, 11.38], [-5.84, 6.84, 11.73], [-1.87, 6.3, 11.95], [4.66, 8.07, 12.37], [-0.47, 11.61, 12.34], [-1.94, 4.38, 12.38], [-3.99, 4.94, 12.69], [1.46, 9.36, 13.1], [-2.38, 2.63, 13.23], [3.25, 7.5, 13.86], [-0.59, 0.76, 13.99], [-1.99, 5.19, 14.41], [-4.02, 5.73, 14.67], [0.48, 13.15, 14.69], [2.62, 9.36, 14.7], [2.29, 11.12, 15.13], [-0.58, 10.55, 15.27], [-0.48, 4.99, 15.69], [1.23, 8.53, 15.71], [-0.25, 1.3, 15.72], [4.13, 9.16, 15.99], [-3.67, 6.27, 16.4], [-1.1, 6.85, 16.53], [-1.89, 4.4, 17.16], [0.25, 12.31, 17.29], [-0.28, 2.09, 17.71], [-2.31, 2.63, 17.97], [2.19, 10.05, 17.99], [-2.51, 6.26, 18.0], [4.0, 8.03, 18.43], [1.13, 7.45, 18.57], [0.8, 9.21, 18.99], [-3.9, 5.43, 19.01], [0.59, 12.85, 19.02], [-1.0, 6.07, 19.29], [-1.96, 3.17, 19.7], [0.17, 11.08, 19.83], [-0.17, 1.3, 20.46], [1.96, 9.21, 20.59], [-5.84, 6.32, 21.01], [-1.1, 6.86, 21.24], [-2.98, 7.02, 21.24], [-0.79, 3.19, 21.26], [-1.14, 4.95, 21.76], [-3.97, 4.4, 21.88], [-4.33, 6.18, 22.31], [-2.1, 2.3, 22.31], [2.42, 9.8, 22.28], [0.33, 10.27, 22.62], [6.11, 7.34, 23.04], [1.94, 8.01, 23.14], [0.74, 12.86, 23.87], [-3.1, 6.39, 23.82], [2.48, 10.49, 24.21], [0.65, 11.0, 24.57], [-1.32, 3.9, 25.1], [0.46, 7.38, 24.51], [0.26, 9.14, 25.21], [3.72, 8.78, 26.17], [-2.88, 3.37, 26.21], [-0.91, 6.72, 25.61], [-2.93, 7.02, 25.56], [-4.91, 7.23, 25.8], [1.39, 11.18, 26.37], [-2.9, 5.52, 26.68], [0.6, 3.23, 50.49], [3.27, 6.18, 49.95], [-3.64, 10.08, 49.2], [4.96, 8.5, 48.85], [-5.82, 7.74, 48.18], [-1.76, 12.08, 47.15], [1.36, 4.17, 46.86], [-1.16, 1.16, 45.68], [-5.42, 7.9, 44.96], [3.23, 6.08, 44.94], [-3.41, 10.28, 44.18], [-0.88, 13.28, 43.1], [0.48, 2.97, 42.8], [3.0, 5.97, 41.72], [-3.65, 10.18, 40.95], [5.02, 8.35, 40.93], [-5.65, 7.8, 40.16], [-1.77, 12.12, 39.08], [1.37, 4.14, 38.79], [-1.16, 1.13, 37.7], [-5.42, 7.9, 36.93], [3.23, 6.08, 36.91], [-3.41, 10.28, 36.15], [-0.88, 13.28, 35.07], [0.48, 2.97, 34.77], [3.0, 5.97, 33.69], [-3.65, 10.18, 32.92], [5.02, 8.35, 32.9], [-5.63, 7.85, 32.24], [-1.64, 12.62, 31.09], [1.88, 3.93, 30.58], [-0.68, 1.07, 28.08], [-5.1, 8.41, 29.35], [3.44, 6.24, 28.65], [-4.75, 9.68, 26.65], [-1.67, 10.86, 27.21], [-3.03, 6.89, 50.49], [-0.36, 9.84, 49.95], [-0.0, 6.42, 49.2], [1.32, 12.16, 48.85], [-2.18, 4.08, 48.18], [1.87, 8.42, 47.15], [-2.28, 7.83, 46.86], [-4.8, 4.82, 45.68], [-1.79, 4.24, 44.96], [-0.4, 9.74, 44.94], [0.23, 6.62, 44.18], [2.76, 9.62, 43.1], [-3.16, 6.63, 42.8], [-0.63, 9.63, 41.72], [-0.01, 6.52, 40.95], [1.38, 12.01, 40.93], [-2.02, 4.14, 40.16], [1.86, 8.46, 39.08], [-2.27, 7.8, 38.79], [-4.79, 4.79, 37.7], [-1.79, 4.24, 36.93], [-0.4, 9.74, 36.91], [0.23, 6.62, 36.15], [2.76, 9.62, 35.07], [-3.16, 6.63, 34.77], [-0.63, 9.63, 33.69], [-0.01, 6.52, 32.92], [1.38, 12.01, 32.9], [-2.02, 4.16, 31.83], [2.32, 8.46, 31.04], [-2.2, 8.28, 30.72], [-4.74, 5.46, 28.37], [-2.53, 3.32, 28.74], [0.05, 10.37, 29.95], [-0.47, 5.39, 27.59], [1.46, 8.77, 27.56]], "largest_force_eV_per_A": 0.056}, "notes_on_the_results": {"warnings": ["The joined cell has rearranged, moving an atom of Ta in Ta₂O₅ by 2.1 Å and an atom of Sr in Sr₂Si by 2.6 Å, and another search could end elsewhere.", "The crystals have begun to react or mix, and the values include that. These atoms have lost at least half of their shortest bonds to their own crystal, and are bonded to the other: 1 O of Ta₂O₅ (from Ta to Sr) and 2 Sr of Sr₂Si (from Si to O)."]}, "run_times": ["structure search with the learned potential PET-MAD and D3 (240 atoms): 879 s on 16 vCPUs (AMD EPYC).", "r²SCAN+rVV10 potentials and edges of a bulk crystal in our DFT code, 2 runs (12 to 14 atoms): 6 to 9 s each on 16 vCPUs (AMD EPYC, Intel Xeon).", "HSE06 band edges of a bulk crystal in our DFT code, 2 runs (12 to 14 atoms): 10 s each on 16 vCPUs (AMD EPYC).", "r²SCAN+rVV10 relaxation of a slab in our DFT code, 3 runs (72 to 240 atoms): 177 to 3,167 s each on 16 vCPUs (Intel Xeon).", "r²SCAN+rVV10 single point of a slab in our DFT code, 3 runs (72 to 240 atoms): 24 to 427 s each on 16 vCPUs (AMD EPYC, Intel Xeon)."]}